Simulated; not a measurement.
{"property": "segregation of a dopant, solute or vacancy to a planar fault", "host": "ZnSe", "host_structure": "zinc-blende", "fault": "intrinsic stacking fault on (1 1 1)", "guest": "I on a site of Se, at a charge of +1", "series": ["Guests on sites of Se at the intrinsic stacking fault on (1 1 1) in zinc-blende ZnSe"], "definition": "A segregation energy is that of the cell with the guest at a site, less that with it at the reference, 12.7 Å from the fault's middle. A negative one means that the fault binds the guest. The cell has a uniform background of opposite charge, and no free carriers. The record is for this charge alone, which needn't be the stable one. The fault is polar: in r²SCAN an electron's potential energy steps by +0.013 eV across it, as the height rises towards the cation face. So a positive guest lies 0.013 eV higher anywhere below the fault, until free carriers screen the step. Its energies are shifted to count from the crystal on the other side, with the repeated cell's own field taken out. Every method takes r²SCAN's step, so they agree more than they otherwise would.", "method": "r²SCAN, with plane waves and PAW, in a fixed periodic cell of 192 sites, in which the faults lie 26 Å apart and the guest 13.9 Å from its images. The learned potential PET-MAD, which knows no charge, relaxed 20 starts, with the guest or its neighbours pushed off each site. r²SCAN relaxed every atom, from each ideal site, shaken and without symmetry. The plane waves faded out smoothly about a cutoff of 450 eV, with Gaussian smearing of 0.01 eV, and energies are taken to zero width. The k-mesh was 2×2×1, shifted off Γ. The DFT code's search for lower electronic states ran on each final structure, and included magnetic ones. HSE06 and PBEsol repeated the main sites as single points on r²SCAN's structures, at 300 and 300 eV. The structures were scaled by 0.994 for PBEsol, which brings the pure host to that functional's own volume. There is no spin–orbit coupling, and no vibration or temperature. Neighbours are listed out to 2.99 Å, or to 1.22 times the nearest one's distance if that is more.", "known_errors": "No segregation energy has been checked against a measurement. Wider or longer cells moved ten guests' energies by 0.003 eV (3%) on average, and at most by 0.019. A search with about three times the starts, and harder shakes, changed one of 32 cases drawn at random by over 0.01 eV: an interstitial H, by 0.08. None of those guests had a lone pair.", "segregation_energy_on_the_site_nearest_the_fault's_middle_eV": {"r2SCAN": -0.013, "HSE06": -0.006, "PBEsol": -0.013}, "agreement": "A method is within 0.01 of zero, so the sign is unsure. They span 0.007, or 66% of their mean size.", "lowest_site_near_the_fault": {"height_ang": 2.87, "segregation_energy_eV": {"r2SCAN": -0.015, "HSE06": -0.012, "PBEsol": -0.014}}, "sites": [{"height_ang": -0.41, "segregation_energy_eV": {"r2SCAN": -0.013, "HSE06": -0.006, "PBEsol": -0.013}, "r2SCAN": {"without_the_guest": {"stacking": "hexagonal", "neighbours_ang": "4 Zn at 2.457", "bader_charge_e": -0.84}, "neighbours_ang": "3 Zn at 2.790, 1 Zn at 2.797", "move_off_the_site_ang": 0.01, "bader_charge_e": -0.45, "gap_on_a_mesh_that_misses_the_band_edges_eV": 2.55}}, {"height_ang": 2.87, "segregation_energy_eV": {"r2SCAN": -0.015, "HSE06": -0.012, "PBEsol": -0.014}, "r2SCAN": {"without_the_guest": {"stacking": "hexagonal", "neighbours_ang": "4 Zn at 2.455", "bader_charge_e": -0.84}, "neighbours_ang": "3 Zn at 2.786, 1 Zn at 2.804", "move_off_the_site_ang": 0.01, "bader_charge_e": -0.45, "gap_on_a_mesh_that_misses_the_band_edges_eV": 2.56}}, {"height_ang": -3.69, "segregation_energy_eV": {"r2SCAN": 0.006}, "r2SCAN": {"without_the_guest": {"stacking": "cubic", "neighbours_ang": "4 Zn at 2.455", "bader_charge_e": -0.84}, "neighbours_ang": "3 Zn at 2.788, 1 Zn at 2.793", "move_off_the_site_ang": 0.01, "bader_charge_e": -0.45, "gap_on_a_mesh_that_misses_the_band_edges_eV": 2.53}}, {"height_ang": -10.24, "segregation_energy_eV": {"r2SCAN": 0.012}, "r2SCAN": {"without_the_guest": {"stacking": "cubic", "neighbours_ang": "4 Zn at 2.454", "bader_charge_e": -0.84}, "neighbours_ang": "3 Zn at 2.785, 1 Zn at 2.794", "move_off_the_site_ang": 0.0, "bader_charge_e": -0.44, "gap_on_a_mesh_that_misses_the_band_edges_eV": 2.49}}, {"height_ang": 12.69, "role": "the reference", "stands_at_eV": 0.0, "r2SCAN": {"without_the_guest": {"stacking": "cubic", "neighbours_ang": "4 Zn at 2.454", "bader_charge_e": -0.84}, "neighbours_ang": "3 Zn at 2.785, 1 Zn at 2.795", "move_off_the_site_ang": 0.0, "bader_charge_e": -0.44, "gap_on_a_mesh_that_misses_the_band_edges_eV": 2.49}}], "clean_fault_r2SCAN": {"energy_mJ_per_m2": 18.9, "expansion_along_the_normal_ang": 0.024, "volume_for_each_site_ang3": 22.77}, "perfect_crystal_r2SCAN": {"space_group": "F-43m (216)", "unstrained_cell_to_which_the_indices_refer": {"a_ang": 5.667, "b_ang": 5.667, "c_ang": 5.667, "alpha": 90.0, "beta": 90.0, "gamma": 90.0}, "bulk_modulus_at_fixed_shape_and_sites_GPa": 65, "unstrained_gap_eV": 1.88}, "structures_r2SCAN": {"about": "The atoms are those nearest the guest, in Å from it, with z along the fault's normal.", "cell_ang": [[12.021, -6.94, 0.0], [0.0, 13.88, 0.0], [0.0, 0.0, 26.197]], "at_a_height_of_-0.41_ang": ["I 0.000 0.000 0.000", "Zn -2.272 1.312 0.945", "Zn 2.274 1.313 0.946", "Zn 0.000 -2.626 0.946", "Zn 0.000 0.000 -2.797", "Se -4.049 -0.013 0.000", "Se -2.013 3.513 0.000", "Se 2.015 3.513 -0.001", "Se 4.050 -0.013 -0.001", "Se -2.035 -3.501 -0.001", "Se 2.036 -3.501 -0.001", "Se 2.038 1.176 -3.310", "Se 0.001 -2.353 -3.310", "Se -2.037 1.176 -3.310", "Se -2.023 1.168 3.337", "Se 2.024 1.167 3.337", "Se 0.001 -2.337 3.338", "Zn 0.001 0.000 4.115"], "at_the_reference": ["I 0.000 0.000 0.000", "Zn -2.271 -1.312 0.938", "Zn 0.000 2.623 0.937", "Zn 2.271 -1.311 0.937", "Zn 0.000 0.000 -2.795", "Se -4.048 0.011 -0.008", "Se -2.034 3.500 -0.008", "Se 2.034 3.501 -0.008", "Se 4.049 0.011 -0.008", "Se -2.015 -3.512 -0.008", "Se 2.015 -3.512 -0.008", "Se 2.037 1.176 -3.304", "Se 0.000 -2.353 -3.304", "Se -2.037 1.176 -3.304", "Se -2.016 -1.164 3.325", "Se 0.000 2.327 3.325", "Se 2.016 -1.164 3.325"]}, "run_times": ["r²SCAN relaxation of the perfect crystal, in the DFT code (2 atoms): 9 s on 8 vCPUs (AMD EPYC).", "r²SCAN relaxation of a fault, with single points of it and of the perfect crystal, in the DFT code, 2 runs (16 to 28 atoms): 96 to 167 s each on 16 vCPUs (AMD EPYC).", "a search of a guest's sites and forms on the learned potential PET-MAD (192 atoms): 70 s on 16 vCPUs (Intel Xeon).", "r²SCAN runs of the wide cell without a guest, in the DFT code, 2 runs (192 atoms): 107 to 373 s each on 16 vCPUs (AMD EPYC, Intel Xeon).", "r²SCAN relaxation and single point of a guest at one site, in the DFT code, 5 runs (192 atoms): 654 to 1,237 s each on 16 vCPUs (AMD EPYC, Intel Xeon).", "HSE06 single points on r²SCAN's structures, in the DFT code (192 atoms): 83 s on one H100.", "PBEsol search for the perfect crystal's volume, in the DFT code (2 atoms): 4 s on 8 vCPUs (AMD EPYC).", "PBEsol single points on r²SCAN's structures, in the DFT code, 3 runs (192 atoms): 336 to 395 s each on 16 vCPUs (AMD EPYC 9755, Intel Xeon)."]}